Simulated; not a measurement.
{"property": "ideal tensile strength", "host": "Ti2AlN", "host_structure": "MAX-phase", "load": "tension along [2 -1 -1 0]", "series": ["Ideal strengths of MAX-phase Ti2AlN", "The ideal strength of MAX-phase crystals in tension along [2 -1 -1 0]"], "definition": "The crystal is stretched along [2 -1 -1 0], which is z, with its atoms and the other five stresses relaxed. The x axis is along [0 0 0 1]. The ideal strength is the first peak of the true stress against the engineering strain, along a path that keeps the cell's periodicity and the symmetry that the load leaves. It is an upper bound for a crystal with no defects, and real ones usually fail far below it.", "method": "r²SCAN, PBEsol and RPBE each relaxed the crystal and followed its own path, in VASP 6.6.1 (a patched build), in a cell of 8 atoms with 1,024 k-points and Methfessel–Paxton smearing of 0.2 eV. All values are from plane waves to 600 eV and the PAW datasets Ti_sv_GW, Al and N_GW_new. Stresses were corrected for the basis's Pulay stress. An optimiser of ours relaxed whatever the load's symmetry leaves free, until what was left should change the stress by about 1% or 0.02 GPa, though a point, even the peak, can be some 6% high where the crystal is about to give way. The highest point was then nudged, within that symmetry, and relaxed again more tightly. A fall of under 2% or 0.12 GPa isn't counted as a peak. The peak is the highest calculated point, so its strain can be off by half a step, and its stress can be about 2% low. The runs had no spin, and at the highest stress a start from parallel moments found no lower state. r²SCAN's path was tested near its highest stress, and further back if it was unstable there. The test took the phonons by finite displacements (Phonopy), at the 4 wavevectors of a supercell of 32 atoms with 108 k-points, and long waves in every direction from the elastic constants under that stress. It misses instabilities at other wavevectors, and any that has healed by that strain. Wavevectors are in the conventional cell's reciprocal vectors. There is no spin–orbit coupling, zero-point motion or temperature.", "known_errors": "On the cases calculated so far, the main method missed its check against published measurements, most of them taken from abstracts or at second hand: the limit in tension should be at least the strength of the best whiskers, nanowires and sheets, and was 2.4 times that at the median of 31 axes. But it was over 10% below in 5, mostly fcc metals along [1 1 0], whose measurements are themselves doubtful. Over all, the order was right in 84% of the pairs whose measurements differ by over 30%. In a sample of cases, a finer k-mesh with less smearing moved most peaks by under 1%, but several metals' by up to 7%. Where a curve pauses, the mesh can also decide whether that pause counts as the first peak, and so change the value severalfold. Single points in a second code, our DFT code, on the same structures gave most peak stresses within 2%, and all over 1 GPa within 6%. A metal's first slope is less certain than its peak. ", "peak_stress_GPa": {"r2SCAN": 34.7, "PBEsol": 34.9, "RPBE": 30.4}, "agreement": "The methods span 4.5 GPa, or 13% of their mean size.", "strain_at_the_peak_percent": {"r2SCAN": 25.0, "PBEsol": 25.0, "RPBE": 25.0}, "how_the_path_ends": {"r2SCAN, PBEsol and RPBE": "The stress passes through a smooth peak."}, "earlier_instability": "In r²SCAN the path becomes unstable at about 18.6% strain and 31.4 GPa, which is 91% of its highest stress, by a soft phonon at q = (0, 0.5, 0). Beyond that the crystal would leave this path. It may fail there, or turn into a less symmetric form that carries more, which wasn't followed.", "peak_stress_over_modulus_under_this_load_r2SCAN": 0.114, "unstrained_crystal": {"space_group": "P6_3/mmc (194)", "conventional_cell_to_which_the_indices_refer": {"r2SCAN": {"a_ang": 2.976, "c_ang": 13.617, "gamma": 120.0}, "PBEsol": {"a_ang": 2.964, "c_ang": 13.541, "gamma": 120.0}, "RPBE": {"a_ang": 3.012, "c_ang": 13.735, "gamma": 120.0}}, "modulus_under_this_load_from_the_elastic_constants_r2SCAN_GPa": 304, "the_same_from_a_parabola_through_the_path's_first_three_points_r2SCAN_GPa": 303, "structure_r2SCAN": {"cell_ang": [[0.0, 0.0, 2.976], [0.0, -2.577, -1.488], [13.617, 0.0, 0.0]], "atoms_ang": ["Ti 7.974 -1.718 0.000", "Ti 1.165 -0.859 1.488", "Ti 5.643 -0.859 1.488", "Ti 12.452 -1.718 0.000", "Al 3.404 -1.718 0.000", "Al 10.213 -0.859 1.488", "N 0.000 0.000 0.000", "N 6.808 0.000 0.000"]}}, "path_r2SCAN": {"columns": ["strain_percent", "stress_GPa", "energy_meV_per_atom", "volume_change_percent", "strain_along_x_percent", "strain_along_y_percent", "the_Al–Al_bond_that_stretches_most_ang"], "rows": ["0.0 | 0.0 | 0.0 | 0.0 | 0.0 | 0.0 | 2.976", "1.0 | 2.94 | 1.2 | 0.6 | -0.3 | -0.1 | 3.006", "2.5 | 7.02 | 7.4 | 1.5 | -0.6 | -0.4 | 3.051", "5.0 | 12.9 | 27.6 | 3.0 | -1.3 | -0.7 | 3.125", "7.5 | 17.5 | 58.0 | 4.4 | -1.8 | -1.1 | 3.199", "10.0 | 21.3 | 96.4 | 5.7 | -2.5 | -1.4 | 3.274", "12.5 | 24.7 | 141.5 | 7.2 | -3.1 | -1.6 | 3.348", "15.0 | 27.8 | 192.6 | 8.7 | -3.6 | -1.9 | 3.423", "17.5 | 30.4 | 248.6 | 9.9 | -4.1 | -2.4 | 3.497", "20.0 | 32.5 | 308.4 | 11.2 | -4.7 | -2.8 | 3.571", "22.5 | 34.1 | 371.1 | 12.5 | -5.1 | -3.2 | 3.646", "25.0 | 34.7 | 435.1 | 13.1 | -5.8 | -3.9 | 3.72", "26.2 | 34.4 | 466.8 | 13.2 | -6.2 | -4.4 | 3.757"]}, "tests_of_stability_r2SCAN": {"columns": ["strain_percent", "lowest_phonon", "stiffness_of_the_softest_long_wave_GPa"], "rows": ["15.0 | 2.95 THz at Γ | 56.0", "17.5 | 1.90 THz at q = (0, 0.5, 0) | 32.6", "20.0 | 2.07i THz at q = (0, 0.5, 0) | -8.7", "22.5 | 3.44i THz at q = (0, 0.5, 0) | -200.8"]}, "path_PBEsol_strain_percent_and_stress_GPa": "0.0 0.01; 1.0 2.87; 2.5 6.8; 5.0 12.2; 7.5 16.7; 10.0 20.7; 12.5 24.2; 15.0 27.5; 17.5 30.2; 20.0 32.3; 22.5 33.9; 25.0 34.9; 27.5 33.8", "path_RPBE_strain_percent_and_stress_GPa": "0.0 0.01; 1.0 2.6; 2.5 6.16; 5.0 11.1; 7.5 15.1; 10.0 18.5; 12.5 21.6; 15.0 24.4; 17.5 26.6; 20.0 28.4; 22.5 29.7; 25.0 30.4; 27.5 29.5", "at_the_highest_stress_r2SCAN": {"space_group": "Cmcm (63)", "stresses_xx_yy_zz_yz_xz_xy_GPa_tension_positive": [-0.03, -0.02, 34.7, 0.0, 0.0, 0.0], "bonds_in_the_cell_with_their_lengths_unstrained_and_here_ang": ["2 Al–Al: 2.98 to 3.72", "8 Ti–N: 2.08 to 2.31", "4 Al–Al: 2.98 to 3.10", "4 Ti–Al: 2.82 to 2.89", "8 Ti–Al: 2.82 to 2.87", "4 Ti–N: 2.08 to 1.97"], "structure": {"cell_ang": [[0.0, 0.0, 3.72], [0.0, -2.476, -1.86], [12.829, 0.0, 0.0]], "atoms_ang": ["Ti 7.500 -1.638 0.000", "Ti 1.085 -0.838 1.860", "Ti 5.329 -0.838 1.860", "Ti 11.743 -1.638 0.000", "Al 3.207 -1.354 0.000", "Al 9.621 -1.123 1.860", "N 0.000 0.000 0.000", "N 6.414 0.000 0.000"]}}, "run_times": ["r²SCAN relaxation of the crystal, in VASP (8 atoms): 540 s on 32 vCPUs (AMD EPYC).", "r²SCAN relaxations along the path, in VASP, 3 runs (8 atoms): 476 to 1,474 s each on 32 vCPUs (AMD EPYC, Intel Xeon).", "r²SCAN single point at the peak, and a trial of moments, in VASP (8 atoms): 522 s on 32 vCPUs (Intel Xeon).", "r²SCAN phonons and stiffness of the unstrained crystal, in VASP (32 atoms): 13,838 s on 32 vCPUs (AMD EPYC).", "r²SCAN phonons and stiffness of the strained crystal, in VASP, 4 runs (32 atoms): 9,626 to 12,877 s each on 32 vCPUs (AMD EPYC).", "PBEsol relaxation of the crystal, in VASP (8 atoms): 141 s on 32 vCPUs (AMD EPYC).", "PBEsol relaxations along the path, in VASP (8 atoms): 1,242 s on 32 vCPUs (AMD EPYC).", "RPBE relaxation of the crystal, in VASP (8 atoms): 120 s on 32 vCPUs (AMD EPYC).", "RPBE relaxations along the path, in VASP (8 atoms): 1,099 s on 32 vCPUs (AMD EPYC)."]}